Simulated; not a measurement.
{"property": "ideal shear strength", "host": "CoAl", "host_structure": "B2", "load": "shear on (1 1 2) along [1 1 -1]", "series": ["Ideal strengths of B2 CoAl", "The ideal strength of B2 crystals in shear on (1 1 2) along [1 1 -1]"], "definition": "The crystal's (1 1 2) planes, whose normal is z, are sheared evenly towards [1 1 -1], which is x, with its atoms and the other five stresses relaxed. The ideal strength is the first peak of the true stress against the engineering strain, along a path that keeps the cell's periodicity and the symmetry that the load leaves. It is an upper bound for a crystal with no defects, and real ones usually fail far below it.", "method": "r²SCAN, PBEsol and RPBE each relaxed the crystal and followed its own path, in VASP 6.6.1 (a patched build), in a cell of 2 atoms with 6,750 k-points and Methfessel–Paxton smearing of 0.2 eV. All values are from plane waves to 600 eV and the PAW datasets Co_sv_GW and Al. Stresses were corrected for the basis's Pulay stress. An optimiser of ours relaxed whatever the load's symmetry leaves free, until what was left should change the stress by about 1% or 0.02 GPa, though a point, even the peak, can be some 6% high where the crystal is about to give way. The highest point was then nudged, within that symmetry, and relaxed again more tightly. A fall of under 2% or 0.12 GPa isn't counted as a peak. The peak is the highest calculated point, so its strain can be off by half a step, and its stress can be about 2% low. The runs had no spin. r²SCAN's path was tested near its highest stress, and further back if it was unstable there. The test took the phonons by finite displacements (Phonopy), at the 16 wavevectors of a supercell of 32 atoms with 192 k-points, and long waves in every direction from the elastic constants under that stress. It misses instabilities at other wavevectors, and any that has healed by that strain. Wavevectors are in the conventional cell's reciprocal vectors. There is no spin–orbit coupling, zero-point motion or temperature.", "known_errors": "On the cases calculated so far, the main method missed its check against published measurements, most of them taken from abstracts or at second hand: a crystal's lowest limit in shear differed from the stress at an indenter's first pop-in by 38% (1.9 GPa) at the median of 22 crystals, and was the higher in 12, and the order was right in 83% of the pairs whose measurements differ by over 30%. In a sample of cases, a finer k-mesh with less smearing moved most peaks by under 1%, but several metals' by up to 7%. Where a curve pauses, the mesh can also decide whether that pause counts as the first peak, and so change the value severalfold. Single points in a second code, our DFT code, on the same structures gave most peak stresses within 2%, and all over 1 GPa within 6%. A metal's first slope is less certain than its peak. ", "doubts": ["Some of these results are doubtful; see the notes after them."], "peak_stress_GPa": {"r2SCAN": 26.5, "PBEsol": 23.3, "RPBE": 20.6}, "agreement": "The methods span 5.9 GPa, or 25% of their mean size.", "strain_at_the_peak_percent": {"r2SCAN": 28.0, "PBEsol": 28.0, "RPBE": 28.0}, "how_the_path_ends": {"r2SCAN, PBEsol and RPBE": "The stress passes through a smooth peak."}, "earlier_instability": "In r²SCAN the path becomes unstable at about 12.2% strain and 16.1 GPa, which is 61% of its highest stress, by a long elastic wave that runs along about (0, -1, 0) in x, y and z and moves the atoms along (0.9, 0, 0.5). Beyond that the crystal would leave this path. It may fail there, or turn into a less symmetric form that carries more, which wasn't followed.", "peak_stress_over_modulus_under_this_load_r2SCAN": 0.213, "unstrained_crystal": {"space_group": "Pm-3m (221)", "conventional_cell_to_which_the_indices_refer": {"r2SCAN": {"a_ang": 2.82}, "PBEsol": {"a_ang": 2.824}, "RPBE": {"a_ang": 2.873}}, "modulus_under_this_load_from_the_elastic_constants_r2SCAN_GPa": 125, "the_same_from_a_parabola_through_the_path's_first_three_points_r2SCAN_GPa": 127, "structure_r2SCAN": {"cell_ang": [[1.628, -1.994, 1.151], [1.628, 1.994, 1.151], [-1.628, 0.0, 2.302]], "atoms_ang": ["Co 0.000 0.000 0.000", "Al 0.814 0.000 2.302"]}}, "path_r2SCAN": {"columns": ["strain_percent", "stress_GPa", "energy_meV_per_atom", "volume_change_percent", "strain_along_z_percent", "the_Co–Al_bond_that_stretches_most_ang"], "rows": ["0.0 | 0.0 | 0.0 | 0.0 | 0.0 | 2.442", "1.4 | 1.82 | 0.9 | 0.0 | -0.1 | 2.451", "3.5 | 4.67 | 5.6 | 0.1 | -0.2 | 2.467", "7.0 | 9.44 | 23.0 | 0.3 | -0.1 | 2.498", "10.5 | 14.0 | 52.0 | 0.7 | 0.2 | 2.536", "14.0 | 18.2 | 91.9 | 1.3 | 0.8 | 2.582", "17.5 | 21.7 | 141.4 | 2.1 | 1.6 | 2.635", "21.0 | 24.2 | 198.8 | 2.8 | 2.7 | 2.694", "24.5 | 25.9 | 261.4 | 3.8 | 4.0 | 2.758", "28.0 | 26.5 | 327.0 | 4.9 | 5.5 | 2.827", "31.5 | 26.2 | 392.9 | 5.9 | 7.0 | 2.898", "35.0 | 25.3 | 457.2 | 7.0 | 8.6 | 2.969"]}, "tests_of_stability_r2SCAN": {"columns": ["strain_percent", "lowest_phonon", "stiffness_of_the_softest_long_wave_GPa"], "rows": ["7.0 | 5.35 THz at q = (0.25, -0.25, 0.25) | 43.2", "10.5 | 5.01 THz at q = (0.25, -0.25, 0.25) | 12.3", "14.0 | 4.51 THz at q = (0.5, 0.5, 0) | -12.6", "24.5 | 2.16 THz at q = (0.5, 0.5, 0) | -62.4"]}, "path_PBEsol_strain_percent_and_stress_GPa": "0.0 0.0; 1.4 1.5; 3.5 3.99; 7.0 8.24; 10.5 12.4; 14.0 16.2; 17.5 19.2; 21.0 21.5; 24.5 22.9; 28.0 23.3; 31.5 22.9; 35.0 21.9", "path_RPBE_strain_percent_and_stress_GPa": "0.0 0.0; 1.4 1.31; 3.5 3.51; 7.0 7.28; 10.5 10.9; 14.0 14.3; 17.5 17.0; 21.0 19.0; 24.5 20.2; 28.0 20.6; 31.5 20.2; 35.0 19.3", "at_the_highest_stress_r2SCAN": {"space_group": "C2/m (12)", "stresses_xx_yy_zz_yz_xz_xy_GPa_tension_positive": [0.01, 0.02, 0.01, 0.0, 26.5, 0.0], "bonds_in_the_cell_with_their_lengths_unstrained_and_here_ang": ["2 Co–Al: 2.44 to 2.83", "2 Co–Co: 2.82 to 3.04", "2 Al–Al: 2.82 to 3.04", "6 Co–Al: 2.44 to 2.40", "1 Co–Co: 2.82 to 2.61", "1 Al–Al: 2.82 to 2.61"], "structure": {"cell_ang": [[1.925, -2.013, 1.214], [1.925, 2.013, 1.214], [-0.958, 0.0, 2.429]], "atoms_ang": ["Co 0.000 0.000 0.000", "Al 1.446 0.000 2.429"]}}, "notes_on_the_results": {"doubts": ["At the highest stress, r²SCAN has a state with moments of up to 0.54 μB that is 28.0 meV an atom lower. On the same structure its stress is about 24.4 GPa, against 26.5 without spin.", "That order isn't included."]}, "run_times": ["r²SCAN relaxation of the crystal, in VASP (2 atoms): 185 s on 16 vCPUs (Intel Xeon).", "r²SCAN relaxations along the path, in VASP, 2 runs (2 atoms): 890 to 1,436 s each on 16 vCPUs (AMD EPYC, Intel Xeon).", "r²SCAN single point at the peak, and a trial of moments, in VASP (2 atoms): 656 s on 16 vCPUs (AMD EPYC).", "r²SCAN phonons and stiffness of the unstrained crystal, in VASP (32 atoms): 1,684 s on 32 vCPUs (AMD EPYC).", "r²SCAN phonons and stiffness of the strained crystal, in VASP, 4 runs (32 atoms): 9,153 to 10,843 s each on 32 vCPUs (AMD EPYC).", "PBEsol relaxation of the crystal, in VASP (2 atoms): 27 s on 16 vCPUs (Intel Xeon).", "PBEsol relaxations along the path, in VASP (2 atoms): 622 s on 16 vCPUs (Intel Xeon).", "RPBE relaxation of the crystal, in VASP (2 atoms): 32 s on 16 vCPUs (Intel Xeon).", "RPBE relaxations along the path, in VASP (2 atoms): 607 s on 16 vCPUs (Intel Xeon)."]}